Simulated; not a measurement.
{"series": "the Ge 2p line of Ge that is bonded to four O at an interface, from that of the Ge there, by the stack", "what_changes": "the stack, and the atom's own place and strain", "about": "These values are gathered from the members' own records, and the series may have further members that aren't given here. A pair of members is compared in the methods that have both. The methods disagree on it if two put it in opposite orders, each by more than any stated margin, and it's otherwise too close to tell if one is within that margin. Signs are counted likewise. A percentage is null where the mean size is within the margin. Agreement between methods doesn't show that they're right.", "quantities": [{"quantity": "its shift, in eV", "methods_and_checks": ["XPS binding energies by ΔSCF in VASP 6.6.1, with plane waves to 420 eV and PAW potentials, in the screened hybrid HSE06, the meta-GGA r²SCAN and the GGA PBEsol, each self-consistent. A binding energy is the total energy with one core electron taken from one atom, less the ground state's, with the atoms held. The valence electrons relax about the hole. The hole is spherical and has no spin, and the other core electrons are frozen, so there are no multiplets, spin–orbit splittings, satellites or widths. The structures were relaxed beforehand in our DFT code's HSE06. The runs have the one k-point (¼, ¼, ¼). The electron leaves the cell, and the hole's periodic images are removed by this study's own solution of Komsa and Pasquarello's model, with the layers' calculated optical permittivities. That leaves a lone hole at its nearest interface, with the thick layer on each side going on for ever, and with any layer of under 8.5 Å between them as it is. No layer has free carriers. Each binding energy is calculated as a difference from the same line in a gas. A shift uses no measured value. The valence edge of Ge is its bulk's, at the layer's middle in the clean stack, in each functional's own bands, and a crystal's includes spin–orbit coupling. Its distance from this cell's last filled level is our DFT code's, with r²SCAN's for PBEsol. A measurement from the Fermi level is higher by that level's height over the edge. Against measurements, this study's HSE06 values (r²SCAN's at metals) were off on average by 0.32 eV (28.4%) in 55 shifts of atoms at interfaces or defects (with the right sign in 50 of the 51 of 0.3 eV or more), 0.33 eV (12.1%) in 16 shifts between layers (with the right sign in 16 of the 16 of 0.3 eV or more) and 0.42 eV (42% of a typical shift of 1 eV) in 38 lines counted from another element's or from a metal's Fermi level. Our marks are 25% with nine right signs in ten for each of the first two groups, and 0.5 eV for the third. By those, the first misses. Without GeO₂'s values, whose miss led us to change Ge's PAW file, the first group was 0.29 eV (26.6%) off, and the first misses. 49 more measured values have no calculated one. A measured peak's assignment to a bonding is itself often inferred, and some were measured on another shell, as Ga's and Ge's 3d. Of the shifts in the first two groups, Ge's 5 were 0.70 eV (39%) off, too small. As a test of the frozen core, HSE06's shifts between gas molecules were set against all-electron ΔSCF in PySCF: Ge 2p was, on average over 4 shifts, 0.04 eV (1%) too large. Each value is one atom's, in one small model, and atoms of one bonding differ by a few tenths of an eV in a glass. The core is frozen but for the hole."], "members": [{"member": "Ge109 in a stack of GeO₂ on Ge(110), 1.2 Å into the amorphous GeO₂ from interface 2", "HSE06": 1.81, "r²SCAN": 1.77, "PBEsol": 1.58}, {"member": "Ge110 in a stack of GeO₂ on Ge(001) (model 2), 1.6 Å into the amorphous GeO₂ from interface 1", "HSE06": 1.98, "r²SCAN": 1.93, "PBEsol": 1.74}, {"member": "Ge120 in a stack of GeO₂ on Ge(001), 1.5 Å into the amorphous GeO₂ from interface 2", "HSE06": 2.07, "r²SCAN": 2.01, "PBEsol": 1.8}, {"member": "Ge133 in a stack of nitrided GeO₂ on Ge(001), 1.4 Å into the amorphous GeO₂ from interface 2", "HSE06": 2.04, "r²SCAN": 1.98, "PBEsol": 1.79}], "agreement": {"margin": 0.1, "all methods": {"on_each_member's_sign": {"agree": 4, "disagree": 0}, "on_each_pair's_order": {"agree": 3, "disagree": 0, "too_close_to_tell": 3}}, "r²SCAN against HSE06": {"on_each_member's_sign": {"agree": 4, "disagree": 0}, "on_each_pair's_order": {"agree": 3, "disagree": 0, "too_close_to_tell": 3}, "mean_difference": -0.0525, "mean_absolute_difference_as_percent_of_the_mean_size": 2.7, "mean_absolute_difference_in_changes_between_members_as_percent_of_their_mean_size": 8.3}, "PBEsol against HSE06": {"on_each_member's_sign": {"agree": 4, "disagree": 0}, "on_each_pair's_order": {"agree": 3, "disagree": 0, "too_close_to_tell": 3}, "mean_difference": -0.247, "mean_absolute_difference_as_percent_of_the_mean_size": 12.5, "mean_absolute_difference_in_changes_between_members_as_percent_of_their_mean_size": 15.5}}}]}